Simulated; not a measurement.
{"formula": "SiTe2", "space_group": "P2_1/c", "property": "orbital make-up of the electronic states", "method": {"name": "r²SCAN+rVV10, with Löwdin's projections of the states", "program": "our DFT code", "known_error": "In our tests on 61 crystals, our DFT code and VASP agreed within 0.05 eV on a centre and 1 point on a share nine times in ten, but another choice of orbitals often changes a share by 10 to 60% of itself, and typically moves a centre by 0.1 eV, or by 0.3 for an early metal's d and 0.7 for a metal's p."}, "notes": ["Our DFT code projects the states on free atoms' orbitals, made orthogonal by Löwdin's method, and our own script averages over energy, so counts and shares are approximate.", "A shell's centre is the mean energy of the middle 80% of its filled states, over all its element's atoms, and its marks are the means around their 10% and 90% points. Its count includes its share of the bonds, so a formally empty shell has one too.", "Energies are from the valence-band top, and states are counted down to −17 eV. A shell may have gaps between its marks, so its centre is a mean and needn't be a level. Weight in a distant band can pull a mark far out, and the centre too.", "The shares of the highest filled and the lowest empty state are means over any states that are degenerate with them. Those within 0.3 eV can differ, since a flatter band nearby can outweigh that state.", "The rest of the states lies in shells that aren't named, such as most elements' outer s, or in no orbital, as between the atoms.", "These states are calculated without spin–orbit coupling, which would split Te 5p.", "The remaining notes are on the crystal's structure and ground state.", "Without spin–orbit coupling, a narrow gap in r²SCAN+rVV10 of a compound of Sb, Te, Hg or Tl can be too wide as well as too narrow.", "With spin–orbit coupling a gap in r²SCAN+rVV10 is usually too narrow, so it needn't be nearer the real one than the gap without."], "caution": "The crystal's structure or ground state is in some doubt; see the notes after the results.", "values": {"filled_shells": {"Si 3p": {"electrons_per_atom": 2.5, "centre_eV": null, "lower_mark_eV": null, "upper_mark_eV": -1.9}, "Te 5s": {"electrons_per_atom": 1.8, "centre_eV": -10.7, "lower_mark_eV": -12.8, "upper_mark_eV": -5.2}, "Te 5p": {"electrons_per_atom": 4.2, "centre_eV": -2.35, "lower_mark_eV": -5.7, "upper_mark_eV": -0.6}}, "shares_within_0.3_eV_of_the_valence_band_top_percent": {"Te 5p": 95, "Si 3p": 2, "Te 5s": 1, "the rest": 3}, "shares_within_0.3_eV_of_the_conduction_band_bottom_percent": {"Te 5p": 58, "Si 3p": 8, "Te 5s": 1, "the rest": 33}, "shares_of_the_highest_filled_state_percent": {"Te 5p": 96, "the rest": 3}, "shares_of_the_lowest_empty_state_percent": {"Te 5p": 61, "Si 3p": 5, "Te 5s": 1, "the rest": 33}}, "structure": {"cell": {"a": 6.59, "b": 18.737, "c": 6.62, "beta": 95.35}, "sites": [["Si", "4e", 0.1208, 0.0651, 0.1188], ["Si", "4e", 0.3571, 0.1964, 0.3582], ["Te", "4e", 0.0121, 0.0499, 0.7449], ["Te", "4e", 0.017, 0.6816, 0.2551], ["Te", "4e", 0.4818, 0.1867, 0.7288], ["Te", "4e", 0.4954, 0.0794, 0.2362]], "relaxed_in": "r²SCAN+rVV10", "starting_structure": "a guess, made by putting other elements into another crystal's structure, and relaxing or resizing it with learned potentials"}, "ground_state": {"method": "r²SCAN+rVV10", "program": "our DFT code", "energy_above_hull_meV_per_atom": 9, "magnetic_order": "none"}, "notes_on_the_results": {"notes": ["Part of Si 3p lies far down, among the s bands, which pull its lower mark down to −11.4 eV, and can pull its centre too, which comes out at −4.88 eV, so neither is given as a value.", "The remaining notes are on the crystal's structure and ground state.", "The crystal lies 9 meV per atom above another structure of this formula, one built by analogy with a form of SiS₂, in space group P2_1/c too, whose strongest bonds, judged by their lengths, form a three-dimensional network.", "The ground state's band edges weren't searched for again with spin–orbit coupling, so its gap with that may be too wide."]}, "run_times": {"this_property": ["Our DFT code, r²SCAN+rVV10 single point with density of states (24 atoms, 48 k-points, 243-point k-mesh for the density of states): 1.9 min on 16 vCPUs (AMD EPYC)."]}}